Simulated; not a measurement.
{"series": "Wet etching by HF₂⁻, with 6 further water molecules: Si–H, with H or SiH₃ on the centre", "what_changes": "the number of SiH₃ groups on the centre", "about": "These values are gathered from the members' own records, and the series may have further members that aren't given here. A pair of members is compared in the methods that have both. The methods disagree on it if two put it in opposite orders, each by more than any stated margin, and it's otherwise too close to tell if one is within that margin. Signs are counted likewise. A percentage is null where the mean size is within the margin. Agreement between methods doesn't show that they're right.", "quantities": [{"quantity": "the free-energy barrier at 25 °C, in kJ/mol, as the largest rise from the separate reactants, their complex or an intermediate", "methods_and_checks": ["Each cluster is a free molecule, whose name gives the bond that breaks after a dash, or as atoms 1 and 2 of its SMILES, and one step's rate isn't a film's etch rate. The functionals' values are def2-TZVPD single points by PySCF 2.15.1, in SMD water unless another continuum is named, on B3LYP-D4's structures, which a learned potential proposed, and with B3LYP-D4's vibrations. Any CCSD(T) is Psi4 1.11's DLPNO, with MP2's correction to the basis limit and ωB97M-V's solvation. The separate reactants are the cluster alone, and the etchant with its waters, each at 1 mol/L but for water, which is pure. Every method's barrier is along the path whose top is the lowest found by ωB97M-V, though it may start from a minimum beside that path, and every method's highest free energy is on that same path, which needn't be the lowest by the other methods. These calculations missed their check against measurements. ωB97M-V's barriers are 13 kJ/mol (17%) off on average for molecules in water, and order 49 of 53 clearly different pairs rightly, but its differences are about as far off as the measured ones are large. Against films' etch rates it's 27 kJ/mol (30%) off for Si, Ge and their compounds, and 44 (54%) too low for metals' oxides. It orders only 24 of 35 clear pairs of films rightly, and wrongly makes nitride faster than silica in dilute HF, and Ge slower than Si in H₂O₂."], "members": [{"member": "SiH(SiH₃)₂–H", "note": "Associative.", "ωB97M-V": 84.9, "PBE0-D3(BJ)": 83.0, "r²SCAN-D4": 85.4, "LC-ωPBE-D3(BJ)": 84.2, "ωB97M-V in C-PCM": 87.0}, {"member": "Si(SiH₃)₃–H", "note": "Associative.", "ωB97M-V": 104.4, "PBE0-D3(BJ)": 101.1, "r²SCAN-D4": 94.6, "LC-ωPBE-D3(BJ)": 100.9, "ωB97M-V in C-PCM": 116.3}], "agreement": {"margin": 4.0, "all methods": {"on_each_member's_sign": {"agree": 2, "disagree": 0}, "on_each_pair's_order": {"agree": 1, "disagree": 0}}, "PBE0-D3(BJ) against ωB97M-V": {"on_each_member's_sign": {"agree": 2, "disagree": 0}, "on_each_pair's_order": {"agree": 1, "disagree": 0}, "mean_difference": -2.6, "mean_absolute_difference_as_percent_of_the_mean_size": 2.7, "mean_absolute_difference_in_changes_between_members_as_percent_of_their_mean_size": 7.2}, "r²SCAN-D4 against ωB97M-V": {"on_each_member's_sign": {"agree": 2, "disagree": 0}, "on_each_pair's_order": {"agree": 1, "disagree": 0}, "mean_difference": -4.65, "mean_absolute_difference_as_percent_of_the_mean_size": 5.4, "mean_absolute_difference_in_changes_between_members_as_percent_of_their_mean_size": 52.8}, "LC-ωPBE-D3(BJ) against ωB97M-V": {"on_each_member's_sign": {"agree": 2, "disagree": 0}, "on_each_pair's_order": {"agree": 1, "disagree": 0}, "mean_difference": -2.1, "mean_absolute_difference_as_percent_of_the_mean_size": 2.2, "mean_absolute_difference_in_changes_between_members_as_percent_of_their_mean_size": 14.4}, "ωB97M-V in C-PCM against ωB97M-V": {"on_each_member's_sign": {"agree": 2, "disagree": 0}, "on_each_pair's_order": {"agree": 1, "disagree": 0}, "mean_difference": 7.0, "mean_absolute_difference_as_percent_of_the_mean_size": 7.4, "mean_absolute_difference_in_changes_between_members_as_percent_of_their_mean_size": 50.3}}}, {"quantity": "the path's highest free energy above the separate reactants at 25 °C, in kJ/mol", "methods_and_checks": ["Each cluster is a free molecule, whose name gives the bond that breaks after a dash, or as atoms 1 and 2 of its SMILES, and one step's rate isn't a film's etch rate. The functionals' values are def2-TZVPD single points by PySCF 2.15.1, in SMD water unless another continuum is named, on B3LYP-D4's structures, which a learned potential proposed, and with B3LYP-D4's vibrations. Any CCSD(T) is Psi4 1.11's DLPNO, with MP2's correction to the basis limit and ωB97M-V's solvation. The separate reactants are the cluster alone, and the etchant with its waters, each at 1 mol/L but for water, which is pure. Every method's barrier is along the path whose top is the lowest found by ωB97M-V, though it may start from a minimum beside that path, and every method's highest free energy is on that same path, which needn't be the lowest by the other methods. These calculations missed their check against measurements. ωB97M-V's barriers are 13 kJ/mol (17%) off on average for molecules in water, and order 49 of 53 clearly different pairs rightly, but its differences are about as far off as the measured ones are large. Against films' etch rates it's 27 kJ/mol (30%) off for Si, Ge and their compounds, and 44 (54%) too low for metals' oxides. It orders only 24 of 35 clear pairs of films rightly, and wrongly makes nitride faster than silica in dilute HF, and Ge slower than Si in H₂O₂."], "members": [{"member": "SiH(SiH₃)₂–H", "ωB97M-V": 84.9, "PBE0-D3(BJ)": 83.0, "r²SCAN-D4": 85.4, "LC-ωPBE-D3(BJ)": 84.2, "ωB97M-V in C-PCM": 87.0}, {"member": "Si(SiH₃)₃–H", "ωB97M-V": 104.4, "PBE0-D3(BJ)": 101.1, "r²SCAN-D4": 94.6, "LC-ωPBE-D3(BJ)": 100.9, "ωB97M-V in C-PCM": 116.3}], "agreement": {"margin": 4.0, "all methods": {"on_each_member's_sign": {"agree": 2, "disagree": 0}, "on_each_pair's_order": {"agree": 1, "disagree": 0}}, "PBE0-D3(BJ) against ωB97M-V": {"on_each_member's_sign": {"agree": 2, "disagree": 0}, "on_each_pair's_order": {"agree": 1, "disagree": 0}, "mean_difference": -2.6, "mean_absolute_difference_as_percent_of_the_mean_size": 2.7, "mean_absolute_difference_in_changes_between_members_as_percent_of_their_mean_size": 7.2}, "r²SCAN-D4 against ωB97M-V": {"on_each_member's_sign": {"agree": 2, "disagree": 0}, "on_each_pair's_order": {"agree": 1, "disagree": 0}, "mean_difference": -4.65, "mean_absolute_difference_as_percent_of_the_mean_size": 5.4, "mean_absolute_difference_in_changes_between_members_as_percent_of_their_mean_size": 52.8}, "LC-ωPBE-D3(BJ) against ωB97M-V": {"on_each_member's_sign": {"agree": 2, "disagree": 0}, "on_each_pair's_order": {"agree": 1, "disagree": 0}, "mean_difference": -2.1, "mean_absolute_difference_as_percent_of_the_mean_size": 2.2, "mean_absolute_difference_in_changes_between_members_as_percent_of_their_mean_size": 14.4}, "ωB97M-V in C-PCM against ωB97M-V": {"on_each_member's_sign": {"agree": 2, "disagree": 0}, "on_each_pair's_order": {"agree": 1, "disagree": 0}, "mean_difference": 7.0, "mean_absolute_difference_as_percent_of_the_mean_size": 7.4, "mean_absolute_difference_in_changes_between_members_as_percent_of_their_mean_size": 50.3}}}]}